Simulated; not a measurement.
{"material": "Fm-3m NaH(100) on F-43m BeS(110)", "family": "junctions of semiconductors and insulators", "design": {"substrate": "BeS", "film": "NaH", "fit": 1}, "method": "One abrupt interface between two stoichiometric slabs in vacuum, at 0 K, with the film strained to the substrate. Indices are on the axes of each space group's standard setting. Each crystal was relaxed beforehand in r²SCAN+rVV10 in VASP. The learned potential PET-MAD ranked its faces and endings, and with D3 chose the arrangement, and but for magnetic metals and some other magnets set the film's thinning and inner displacements and each slab's far face, which DFT holds as they are. r²SCAN+rVV10 in our DFT code (PAW, 480 eV, dipole correction) relaxed up to 6 Å on each side of the interface, and the same atoms of each slab alone, for up to three pairs of endings. The values are those of the pair with the highest work of separation less the cost of its two cuts, which is the potential's less what the bare slabs gain in DFT. Band edges are those of the unstrained bulk crystals in HSE06, plus any spin–orbit shift from r²SCAN in VASP, lined up by the atoms' potentials in each slab's middle, and followed to the interface along any field there.", "check_against_measurements": {"summary": "The valence offsets were compared with published measurements on 103 pairs, whatever face was measured, and the conduction offsets on 40, many of them derived from measured gaps. They were 0.91 and 0.93 eV off (root mean square). Half of the valence offsets were within 0.38 eV, but 19 missed by over 1 eV, and the worst by 3.9 eV. Sorted afterwards, those with a face that is said to be made neutral by a partly filled plane, or with a warning of a field, did no better than predicting no change, and those with a gap of over 6 eV were about 1.2 eV off. The work and the dipole are unchecked. About a fifth of the library was added after this comparison: most of its magnets, ordered alloys and semimetals, every crystal of over 24 atoms, and those with Pr, Nd or a noble gas.", "properties": {"valence offset": {"bar": "missed, with a mean error in a change of 0.92 eV, against a bar of 0.35 and 1.76 for predicting no change", "least_change_taken_as_resolved": "0.95 eV"}, "conduction offset": {"bar": "missed, with a mean error in a change of 0.70 eV, against a bar of 0.35 and 1.42 for predicting no change", "least_change_taken_as_resolved": "0.95 eV"}}}, "known_limit": "Our DFT code often warns that a k-mesh, which is shifted off Γ, lacks the crystal's symmetry. For 107 bulk crystals with that warning, the HSE06 gaps were within 0.1 eV of VASP's. Its effect on the slabs is untested.", "warnings": ["Nothing tests how far the two crystals would react in time, or whether this interface could be grown. Other faces, endings or oxygen contents can give very different values."], "caution": "Some of these results are doubtful; see the notes after them.", "substrate": {"formula": "BeS", "space_group": "F-43m", "lattice_lengths_A": [4.865, 4.865, 4.865], "face": "(110)", "cells_in_the_ending": 1, "outer_planes_before_relaxing": "BeS, BeS at 1.7 Å", "on_the_relaxed_bare_face": "each element's outermost atom lies at a depth of 0.0 Å for S and 0.5 Å for Be", "hse06_gap_eV": 4.08, "r2scan_rvv10_gap_without_spin_orbit_coupling_eV": 3.53, "spin_orbit_coupling_included": false, "bare_ionisation_energy_eV": 7.18, "bare_electron_affinity_eV": 3.1}, "film": {"formula": "NaH", "space_group": "Fm-3m", "lattice_lengths_A": [4.759, 4.759, 4.759], "face": "(100)", "cells_in_the_ending": 1, "outer_planes_before_relaxing": "NaH, NaH at 2.4 Å", "on_the_relaxed_bare_face": "each element's outermost atom lies at a depth of 0.0 Å for H and 0.0 Å for Na", "note": "The lattice lengths are the unstrained crystal's, and the bare levels the strained film's.", "hse06_gap_eV": 4.9, "r2scan_rvv10_gap_without_spin_orbit_coupling_eV": 4.4, "spin_orbit_coupling_included": false, "bare_ionisation_energy_eV": 4.96, "bare_electron_affinity_eV": 0.06}, "fit": "3 cells of NaH(100) on 2 of BeS(110), with [011] along [1-10], in 33.5 Å² and 92 atoms; the film is strained by +2.2% and −3.6% in the plane and +0.2% along its normal", "values": {"valence_offset_eV": -0.03, "conduction_offset_eV": 0.78, "work_of_separation_J_per_m2": 0.65, "shortest_distance_across_A": 1.43, "interface_dipole_eV": -2.25, "alignment": "between types I and II, as the two valence edges are nearly level"}, "standard_errors": {}, "definitions": {"valence_offset_eV": "The film's valence edge less the substrate's.", "conduction_offset_eV": "The film's conduction edge less the substrate's.", "work_of_separation_J_per_m2": "The energy to part the interface into two relaxed slabs, with the film still strained.", "shortest_distance_across_A": "The shortest distance between an atom of the substrate and one of the film.", "interface_dipole_eV": "How far joining raises the film's levels against the substrate's, from where a common vacuum level puts them."}, "search": ["the learned potential PET-MAD, with D3's dispersion, relaxed 32 placings, and has a work of separation of 0.81 J/m² for this one", "BeS ends, before relaxing and in one cell of its face, in BeS, BeS at 1.7 Å", "NaH ends, before relaxing and in one cell of its face, in NaH, NaH at 2.4 Å"], "other_endings": [], "bonding": "shortest distance across 1.43 Å (H–Be, the film's atom first); contacts within 1.17 times their covalent radii and 0.7 Å of both atoms' shortest: H–Be 3.0 per nm² at 1.43 Å, Na–S 9.0 per nm² at 2.67–2.88 Å", "structure": {"cell_A": [[3.44, 0.0, 0.0], [0.0, 9.729, 0.0], [0.0, 0.0, 50.4]], "symbols": "Be S Be S Be S Be S Be S Be S Be S Be S Be S Be S Be S Be S Be S Be S Be S Be S Be S Be S Be S Be S Be S Be S Na H Na H Na H Na H Na H Na H Na H Na H Na H Na H Na H Na H Na H Na H Na H Na H Na H Na H Na H Na H Na H Na H Na H Na H", "substrate_atoms": 44, "positions_from_the_learned_potential_A": [[3.44, 9.39, 7.37], [1.72, 3.59, 6.88], [1.72, 2.43, 8.63], [0.0, 1.22, 8.68], [0.0, 9.73, 10.41], [1.72, 3.64, 10.38], [1.72, 2.43, 12.11], [0.0, 1.22, 12.11], [0.0, 0.0, 13.83], [1.72, 3.65, 13.83], [1.72, 2.43, 15.55], [0.0, 1.22, 15.55], [0.0, 0.0, 17.27], [1.72, 3.65, 17.27], [1.72, 2.43, 18.99], [0.0, 1.22, 18.99], [3.44, 0.02, 20.71], [1.72, 3.63, 20.71], [1.72, 2.4, 22.43], [3.44, 1.2, 22.47], [0.0, 9.58, 24.16], [1.72, 3.69, 24.18], [3.44, 4.53, 7.37], [1.72, 8.45, 6.88], [1.72, 7.3, 8.63], [0.0, 6.08, 8.68], [0.0, 4.86, 10.41], [1.72, 8.51, 10.38], [1.72, 7.3, 12.11], [0.0, 6.08, 12.11], [0.0, 4.86, 13.83], [1.72, 8.51, 13.83], [1.72, 7.3, 15.55], [0.0, 6.08, 15.55], [0.0, 4.86, 17.27], [1.72, 8.51, 17.27], [1.72, 7.3, 18.99], [0.0, 6.08, 18.99], [0.0, 4.85, 20.66], [1.72, 8.53, 20.69], [1.72, 7.33, 22.41], [0.0, 6.12, 22.35], [3.44, 4.62, 23.66], [1.72, 8.42, 24.15], [0.0, 2.83, 43.5], [1.72, 4.46, 43.52], [1.73, 1.22, 41.13], [0.01, 2.84, 41.13], [0.0, 2.83, 38.76], [1.72, 1.21, 38.76], [1.72, 4.45, 36.37], [0.0, 2.83, 36.37], [0.0, 2.83, 33.99], [1.72, 4.45, 33.99], [1.72, 4.45, 31.6], [0.0, 2.83, 31.6], [0.01, 2.78, 29.24], [1.72, 4.49, 29.31], [1.72, 4.35, 26.95], [0.0, 2.86, 27.08], [0.0, 9.32, 43.5], [1.72, 1.21, 43.52], [1.73, 7.7, 41.13], [0.01, 9.33, 41.13], [0.0, 9.32, 38.76], [1.72, 7.7, 38.76], [1.72, 1.21, 36.37], [0.0, 9.32, 36.37], [0.0, 9.32, 33.99], [1.72, 1.21, 33.99], [1.72, 1.21, 31.6], [0.0, 9.32, 31.6], [0.0, 9.37, 29.26], [1.72, 1.15, 29.29], [1.72, 1.62, 26.08], [0.0, 0.56, 25.39], [0.0, 6.08, 43.5], [1.72, 7.7, 43.52], [1.73, 4.46, 41.13], [0.01, 6.08, 41.13], [0.0, 6.08, 38.76], [1.72, 4.45, 38.76], [1.72, 7.7, 36.37], [0.0, 6.08, 36.37], [0.0, 6.08, 33.99], [1.72, 7.7, 33.99], [1.72, 7.7, 31.6], [0.0, 6.08, 31.6], [0.0, 6.04, 29.21], [1.72, 7.77, 29.01], [1.73, 7.3, 26.56], [0.0, 5.99, 26.93]], "relaxed_positions_A": [[3.44, 9.39, 7.37], [1.72, 3.59, 6.88], [1.72, 2.43, 8.63], [0.0, 1.22, 8.68], [0.0, 9.73, 10.41], [1.72, 3.64, 10.38], [1.72, 2.43, 12.11], [0.0, 1.22, 12.11], [0.0, 0.0, 13.83], [1.72, 3.65, 13.83], [1.72, 2.43, 15.55], [0.0, 1.22, 15.55], [0.0, 0.0, 17.27], [1.72, 3.65, 17.27], [1.72, 2.43, 18.99], [0.0, 1.22, 18.99], [3.44, 0.01, 20.73], [1.72, 3.63, 20.71], [1.72, 2.38, 22.44], [3.44, 1.19, 22.49], [0.0, 9.58, 24.21], [1.72, 3.67, 24.19], [3.44, 4.53, 7.37], [1.72, 8.45, 6.88], [1.72, 7.3, 8.63], [0.0, 6.08, 8.68], [0.0, 4.86, 10.41], [1.72, 8.51, 10.38], [1.72, 7.3, 12.11], [0.0, 6.08, 12.11], [0.0, 4.86, 13.83], [1.72, 8.51, 13.83], [1.72, 7.3, 15.55], [0.0, 6.08, 15.55], [0.0, 4.86, 17.27], [1.72, 8.51, 17.27], [1.72, 7.3, 18.99], [0.0, 6.08, 18.99], [0.0, 4.84, 20.66], [1.72, 8.52, 20.7], [1.72, 7.32, 22.42], [0.0, 6.1, 22.35], [3.44, 4.62, 23.69], [1.72, 8.4, 24.15], [0.0, 2.85, 43.58], [1.72, 4.48, 43.6], [1.73, 1.24, 41.21], [0.01, 2.86, 41.2], [0.0, 2.85, 38.83], [1.72, 1.23, 38.83], [1.72, 4.47, 36.44], [0.0, 2.85, 36.44], [0.0, 2.85, 34.06], [1.72, 4.47, 34.06], [1.72, 4.47, 31.67], [0.0, 2.85, 31.67], [0.0, 2.8, 29.28], [1.72, 4.51, 29.35], [1.72, 4.39, 26.98], [0.0, 2.86, 27.1], [0.0, 9.34, 43.58], [1.72, 1.23, 43.6], [1.73, 7.72, 41.21], [0.01, 9.35, 41.2], [0.0, 9.34, 38.83], [1.72, 7.72, 38.83], [1.72, 1.23, 36.44], [0.0, 9.34, 36.44], [0.0, 9.34, 34.06], [1.72, 1.23, 34.06], [1.72, 1.23, 31.67], [0.0, 9.34, 31.67], [0.0, 9.39, 29.3], [1.72, 1.16, 29.33], [1.72, 1.62, 26.17], [0.0, 0.53, 25.46], [0.0, 6.1, 43.58], [1.72, 7.72, 43.6], [1.73, 4.48, 41.21], [0.01, 6.1, 41.2], [0.0, 6.1, 38.83], [1.72, 4.47, 38.83], [1.72, 7.72, 36.44], [0.0, 6.1, 36.44], [0.0, 6.1, 34.06], [1.72, 7.72, 34.06], [1.72, 7.72, 31.67], [0.0, 6.1, 31.67], [0.0, 6.08, 29.25], [1.72, 7.79, 29.05], [1.72, 7.37, 26.61], [0.0, 6.01, 26.92]], "largest_force_eV_per_A": 0.028}, "notes_on_the_results": {"warnings": ["The joined cell has rearranged, moving an atom of H in NaH by 1.7 Å, and another search could end elsewhere.", "The crystals have begun to react or mix, and the values include that. These atoms have lost at least half of their shortest bonds to their own crystal, and are bonded to the other: 1 H of NaH (from Na to Be)."]}, "run_times": ["structure search with the learned potential PET-MAD and D3 (92 atoms): 188 s on 16 vCPUs (AMD EPYC).", "r²SCAN+rVV10 potentials and edges of a bulk crystal in our DFT code, 2 runs (2 atoms): 4 to 5 s each on 16 vCPUs (AMD EPYC).", "HSE06 band edges of a bulk crystal in our DFT code, 2 runs (2 atoms): 4 to 6 s each on 16 vCPUs (AMD EPYC).", "r²SCAN+rVV10 relaxation of a slab in our DFT code, 3 runs (44 to 92 atoms): 29 to 113 s each on 16 vCPUs (Intel Xeon).", "r²SCAN+rVV10 single point of a slab in our DFT code, 3 runs (44 to 92 atoms): 16 to 43 s each on 16 vCPUs (Intel Xeon)."]}